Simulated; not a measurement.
{"property": "energy of slip along a plane", "host": "ZrC", "host_structure": "rock-salt", "slip": "slip by 1/2[1 -1 0] on (1 1 1)", "series": ["The slip by 1/2[1 -1 0] on (1 1 1) in rock-salt crystals", "Slip in rock-salt ZrC"], "definition": "It's the generalised stacking-fault energy: the excess over the perfect crystal, for each unit of area, as the crystal above a plane slips on that below. Its highest value is the unstable fault energy, and isn't a dislocation's Peierls barrier. On the straight path the atoms and the cell relax only along the normal. Its second half mirrors its first. On the free path they also relax sideways, at right angles to the vector. No atom relaxes along the vector, and the plane keeps its smallest cell, so a lower route may exist.", "method": "r²SCAN, with plane waves and PAW, in a leaning periodic cell of 16 atoms with no vacuum, and one slip plane in its 22 Å. The learned potential PET-MAD mapped 143 shifts, up to 1.2 Å to either side of the straight path. Its lowest route gave the free path's starts. The plane waves faded out smoothly about a cutoff of 390 eV, with Gaussian smearing of 0.2 eV, and energies are taken to zero width. It was relaxed on 10×10×1 k-points, and its energy is on 17×17×2. The DFT code's search for lower electronic states ran on each final structure, and included magnetic ones. PBEsol, RPBE and LDA repeated the highest points as single points on r²SCAN's structures, at 390, 390 and 390 eV. The structures were scaled by 0.991 for PBEsol, 1.004 for RPBE and 0.985 for LDA, which brings the pure host to that functional's own volume. There is no spin–orbit coupling, and no vibration or temperature. Neighbours are listed out to 2.87 Å, or to 1.22 times the nearest one's distance if that is more.", "known_errors": "The energy of slip hasn't been checked against measurements. Cells half as long again moved six curves' tops by 0.3% on average. A search on a wider grid, with about four times the points, found no lower unbroken path for any of 20 curves drawn at random.", "geometry_r2SCAN": {"vector_in_the_printed_cells_ang": [1.666, -2.885, 0.0], "its_length_ang": 3.332, "gap_between_the_atomic_planes_ang": 1.36}, "straight_path": {"highest_energy_mJ_per_m2": {"r2SCAN": 3285, "PBEsol": 3444, "RPBE": 3052, "LDA": 3565}, "agreement": "The methods agree on the sign. They span 513, or 15% of their mean size.", "its_share_of_the_vector": 0.5, "steepest_slope_r2SCAN_GPa": 30.88, "curve_r2SCAN": {"share_of_the_vector": [0.083, 0.167, 0.25, 0.333, 0.417, 0.5], "energy_mJ_per_m2": [330, 1088, 1932, 2652, 3123, 3285], "restoring_stress_GPa": [21.99, 30.47, 29.04, 21.92, 11.54, 0.0], "expansion_along_the_normal_ang": [0.04, 0.12, 0.22, 0.3, 0.35, 0.36], "shortest_distance_across_the_plane_ang": ["Zr–C 2.21", "Zr–C 2.13", "Zr–C 2.10", "Zr–C 2.09", "Zr–C 2.09", "Zr–C 2.09"]}, "at_the_highest_point_r2SCAN": {"on_the_coarser_mesh_mJ_per_m2": 3272, "nearest_inequivalent_atoms": [{"element": "Zr", "height_ang": -3.62, "neighbours_ang": "3 C at 2.325, 3 C at 2.401", "bader_charge_e": 2.0}, {"element": "C", "height_ang": -2.19, "neighbours_ang": "3 Zr at 2.298, 3 Zr at 2.401", "bader_charge_e": -2.06}, {"element": "Zr", "height_ang": -0.93, "neighbours_ang": "1 C at 2.092, 3 C at 2.298", "bader_charge_e": 1.86}, {"element": "C", "height_ang": 0.93, "neighbours_ang": "1 Zr at 2.092, 3 Zr at 2.305", "bader_charge_e": -1.8}, {"element": "Zr", "height_ang": 2.2, "neighbours_ang": "3 C at 2.305, 3 C at 2.365", "bader_charge_e": 2.03}, {"element": "C", "height_ang": 3.58, "neighbours_ang": "6 Zr at 2.365", "bader_charge_e": -1.97}], "cell_ang": [[3.332, 0.0, 0.0], [1.666, 2.885, 0.0], [0.833, 0.481, 22.126]], "atoms_ang": ["C 3.332 1.924 0.789", "Zr 1.666 0.962 2.145", "C 4.997 2.885 3.514", "Zr 3.332 1.924 4.850", "C 1.666 0.962 6.246", "Zr 4.997 2.885 7.552", "C 3.332 1.924 8.989", "Zr 1.666 0.962 10.245", "C 2.499 1.443 12.104", "Zr 0.833 0.481 13.374", "C 4.165 2.404 14.750", "Zr 2.499 1.443 16.124", "C 0.833 0.481 17.469", "Zr 4.165 2.404 18.847", "C 2.499 1.443 20.192", "Zr 0.833 0.481 21.562"]}}, "free_path": "It leapt 2.4 Å sideways between two points, past a ridge that wasn't calculated, so it gives no barrier.", "perfect_crystal_r2SCAN": {"space_group": "Fm-3m (225)", "unstrained_cell_to_which_the_indices_refer": {"a_ang": 4.712, "b_ang": 4.712, "c_ang": 4.712, "alpha": 90.0, "beta": 90.0, "gamma": 90.0}, "bulk_modulus_at_fixed_shape_and_sites_GPa": 230, "atoms": [{"element": "C", "neighbours_ang": "6 Zr at 2.356", "bader_charge_e": -2.0}, {"element": "Zr", "neighbours_ang": "6 C at 2.356", "bader_charge_e": 2.0}]}, "run_times": ["r²SCAN relaxation of the perfect crystal, in the DFT code (2 atoms): 15 s on 8 vCPUs (AMD EPYC).", "a search of paths of slip on the learned potential PET-MAD (10 atoms): 36 s on 16 vCPUs (AMD EPYC).", "r²SCAN single points of the perfect crystal, in the DFT code (16 atoms): 388 s on 8 vCPUs (Intel Xeon).", "r²SCAN relaxations and single points along a slip, in the DFT code, 3 runs (16 atoms): 150 to 2,534 s each on 16 vCPUs (AMD EPYC 9755, Intel Xeon).", "PBEsol search for the perfect crystal's volume, in the DFT code (2 atoms): 8 s on 8 vCPUs (AMD EPYC 9755).", "PBEsol single points on r²SCAN's structures, in the DFT code (16 atoms): 163 s on 16 vCPUs (Intel Xeon 6975P-C).", "RPBE search for the perfect crystal's volume, in the DFT code (2 atoms): 9 s on 8 vCPUs (AMD EPYC 9755).", "RPBE single points on r²SCAN's structures, in the DFT code (16 atoms): 201 s on 16 vCPUs (Intel Xeon 6975P-C).", "LDA search for the perfect crystal's volume, in the DFT code (2 atoms): 9 s on 8 vCPUs (AMD EPYC 9755).", "LDA single points on r²SCAN's structures, in the DFT code (16 atoms): 156 s on 16 vCPUs (Intel Xeon 6975P-C)."]}